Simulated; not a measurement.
{"material": "R-3m CdCl₂(0001) on Cmcm MgTi₂O₅(001)", "family": "junctions of semiconductors and insulators", "design": {"substrate": "MgTi2O5", "film": "CdCl2", "fit": 1}, "method": "One abrupt interface between two stoichiometric slabs in vacuum, at 0 K, with the film strained to the substrate. Indices are on the axes of each space group's standard setting. Each crystal was relaxed beforehand in r²SCAN+rVV10 in VASP. The learned potential PET-MAD ranked its faces and endings, and with D3 chose the arrangement, and but for magnetic metals and some other magnets set the film's thinning and inner displacements and each slab's far face, which DFT holds as they are. r²SCAN+rVV10 in our DFT code (PAW, 480 eV, dipole correction) relaxed up to 6 Å on each side of the interface, and the same atoms of each slab alone, for up to three pairs of endings. The values are those of the pair with the highest work of separation less the cost of its two cuts, which is the potential's less what the bare slabs gain in DFT. Band edges are those of the unstrained bulk crystals in HSE06, plus any spin–orbit shift from r²SCAN in VASP, lined up by the atoms' potentials in each slab's middle, and followed to the interface along any field there.", "check_against_measurements": {"summary": "The valence offsets were compared with published measurements on 103 pairs, whatever face was measured, and the conduction offsets on 40, many of them derived from measured gaps. They were 0.91 and 0.93 eV off (root mean square). Half of the valence offsets were within 0.38 eV, but 19 missed by over 1 eV, and the worst by 3.9 eV. Sorted afterwards, those with a face that is said to be made neutral by a partly filled plane, or with a warning of a field, did no better than predicting no change, and those with a gap of over 6 eV were about 1.2 eV off. The work and the dipole are unchecked. About a fifth of the library was added after this comparison: most of its magnets, ordered alloys and semimetals, every crystal of over 24 atoms, and those with Pr, Nd or a noble gas.", "properties": {"valence offset": {"bar": "missed, with a mean error in a change of 0.92 eV, against a bar of 0.35 and 1.76 for predicting no change", "least_change_taken_as_resolved": "0.95 eV"}, "conduction offset": {"bar": "missed, with a mean error in a change of 0.70 eV, against a bar of 0.35 and 1.42 for predicting no change", "least_change_taken_as_resolved": "0.95 eV"}}}, "known_limit": "Our DFT code often warns that a k-mesh, which is shifted off Γ, lacks the crystal's symmetry. For 107 bulk crystals with that warning, the HSE06 gaps were within 0.1 eV of VASP's. Its effect on the slabs is untested.", "warnings": ["Nothing tests how far the two crystals would react in time, or whether this interface could be grown. Other faces, endings or oxygen contents can give very different values."], "substrate": {"formula": "MgTi2O5", "space_group": "Cmcm", "lattice_lengths_A": [3.732, 9.705, 9.969], "face": "(001)", "cells_in_the_ending": 1, "outer_planes_before_relaxing": "O, TiO at 0.5 Å, TiO at 1.8 Å, O at 2.3 Å", "on_the_relaxed_bare_face": "each element's outermost atom lies at a depth of 0.0 Å for O, 0.7 Å for Ti and 3.6 Å for Mg", "hse06_gap_eV": 4.45, "r2scan_rvv10_gap_without_spin_orbit_coupling_eV": 3.23, "spin_orbit_coupling_included": false, "bare_ionisation_energy_eV": 8.08, "bare_electron_affinity_eV": 3.63}, "film": {"formula": "CdCl2", "space_group": "R-3m", "lattice_lengths_A": [3.84, 3.84, 17.376], "face": "(0001)", "cells_in_the_ending": 1, "outer_planes_before_relaxing": "Cl, Cd at 1.4 Å, Cl at 2.9 Å", "on_the_relaxed_bare_face": "each element's outermost atom lies at a depth of 0.0 Å for Cl and 1.5 Å for Cd", "note": "The lattice lengths are the unstrained crystal's, and the bare levels the strained film's.", "hse06_gap_eV": 4.86, "r2scan_rvv10_gap_without_spin_orbit_coupling_eV": 4.06, "spin_orbit_coupling_included": true, "bare_ionisation_energy_eV": 8.8, "bare_electron_affinity_eV": 3.93}, "fit": "6 cells of CdCl₂(0001) on 4 of MgTi₂O₅(001), with [1-210] along [100], in 72.4 Å² and 200 atoms; the film is strained by −2.7% and −2.8% in the plane and +3.0% along its normal", "values": {"valence_offset_eV": -0.97, "conduction_offset_eV": -0.56, "work_of_separation_J_per_m2": 0.25, "shortest_distance_across_A": 2.89, "interface_dipole_eV": -0.26, "alignment": "staggered (type II), with the lower conduction edge in CdCl₂ and the higher valence edge in MgTi₂O₅"}, "standard_errors": {"work_of_separation_J_per_m2": 0.01, "valence_offset_eV": 0.91, "conduction_offset_eV": 0.91, "shortest_distance_across_A": 0.02}, "definitions": {"valence_offset_eV": "The film's valence edge less the substrate's.", "conduction_offset_eV": "The film's conduction edge less the substrate's.", "work_of_separation_J_per_m2": "The energy to part the interface into two relaxed slabs, with the film still strained.", "shortest_distance_across_A": "The shortest distance between an atom of the substrate and one of the film.", "interface_dipole_eV": "How far joining raises the film's levels against the substrate's, from where a common vacuum level puts them.", "standard_errors": "Rough allowances for tied endings, a field in a slab, charge in r²SCAN's bands or a semimetal's gap on the k-mesh. They aren't statistical, and leave out the method's own error."}, "search": ["the learned potential PET-MAD, with D3's dispersion, relaxed 32 placings of 2 pairs of endings, and has a work of separation of 0.28 J/m² for this one", "MgTi₂O₅ ends, before relaxing and in one cell of its face, in O, TiO at 0.5 Å, TiO at 1.8 Å, O at 2.3 Å", "CdCl₂ ends, before relaxing and in one cell of its face, in Cl, Cd at 1.4 Å, Cl at 2.9 Å"], "other_endings": ["in the same DFT with MgTi₂O₅ ending in MgO, O at 1.4 Å, TiO at 1.8 Å, which ranks 0.02 J/m² behind: valence offset −2.80 eV, conduction offset −2.39 eV, dipole −0.25 eV and work of separation 0.24 J/m², with a bare ionisation energy of 6.24 eV for MgTi₂O₅ and Cl–Mg nearest across (its joined cell's furthest atom, of Cl, moved 0.26 Å)", "another pair of endings ties with the first, in this ranking or in the potential's alone, so its values could have come first"], "bonding": "shortest distance across 2.89 Å (Cl–Ti, the film's atom first); contacts within 1.17 times their covalent radii and 0.7 Å of both atoms' shortest: Cl–Ti 1.4 per nm² at 2.89 Å", "structure": {"cell_A": [[3.732, 0.0, 0.0], [0.0, 19.41, 0.0], [0.0, 0.0, 56.0]], "symbols": "Mg O O Ti O O Ti O Mg O O Ti O O Ti O Mg O O Ti O O Ti O Mg O O Ti O O Ti O Mg O O Ti O O Ti O Mg O O Ti O O Ti O Mg O O Ti O O Ti O Mg O O Ti O O Ti O Mg O O Ti O O Ti O Mg O O Ti O O Ti O Mg O O Ti O O Ti O Mg O O Ti O O Ti O Mg O O Ti O O Ti O Mg O O Ti O O Ti O Mg O O Ti O O Ti O Mg O O Ti O O Ti O Cl Cd Cl Cl Cd Cl Cl Cd Cl Cl Cd Cl Cl Cd Cl Cl Cd Cl Cl Cd Cl Cl Cd Cl Cl Cd Cl Cl Cd Cl Cl Cd Cl Cl Cd Cl Cl Cd Cl Cl Cd Cl Cl Cd Cl Cl Cd Cl Cl Cd Cl Cl Cd Cl Cl Cd Cl Cl Cd Cl Cl Cd Cl Cl Cd Cl Cl Cd Cl Cl Cd Cl", "substrate_atoms": 128, "positions_from_the_learned_potential_A": [[3.73, 11.73, 7.1], [1.87, 12.33, 6.98], [3.73, 10.14, 8.19], [1.86, 13.24, 8.67], [3.73, 12.78, 8.83], [1.87, 11.48, 10.0], [0.0, 10.97, 10.07], [1.87, 14.1, 10.51], [1.87, 12.65, 11.88], [0.0, 11.82, 11.88], [1.87, 14.1, 13.23], [0.0, 11.0, 13.7], [1.87, 11.51, 13.74], [3.73, 12.75, 14.99], [1.87, 13.26, 15.03], [3.73, 10.16, 15.5], [3.73, 11.61, 16.86], [1.87, 12.44, 16.86], [3.73, 10.16, 18.22], [1.87, 13.26, 18.69], [3.73, 12.75, 18.73], [1.87, 11.51, 19.97], [0.0, 11.0, 20.02], [1.87, 14.1, 20.48], [1.87, 12.62, 21.81], [0.0, 11.81, 21.85], [1.87, 14.12, 23.17], [0.01, 11.04, 23.8], [1.87, 11.51, 23.71], [3.73, 12.78, 24.95], [1.86, 13.32, 24.8], [0.0, 10.12, 25.45], [1.87, 16.58, 7.1], [0.0, 17.18, 6.98], [1.86, 14.99, 8.19], [3.73, 18.1, 8.67], [1.86, 17.63, 8.83], [3.73, 16.34, 10.0], [1.87, 15.82, 10.07], [0.0, 18.96, 10.51], [3.73, 17.5, 11.88], [1.87, 16.67, 11.88], [3.73, 18.95, 13.23], [1.87, 15.85, 13.7], [3.73, 16.37, 13.74], [1.87, 17.6, 14.99], [3.73, 18.12, 15.03], [1.87, 15.01, 15.5], [1.87, 16.46, 16.86], [3.73, 17.29, 16.86], [1.87, 15.01, 18.22], [3.73, 18.12, 18.69], [1.87, 17.6, 18.73], [3.73, 16.37, 19.97], [1.87, 15.85, 20.02], [3.73, 18.95, 20.48], [0.0, 17.47, 21.81], [1.87, 16.66, 21.85], [0.0, 18.98, 23.15], [1.87, 15.92, 23.82], [0.0, 16.38, 23.73], [1.87, 17.65, 24.98], [3.73, 18.2, 24.8], [1.87, 14.97, 25.45], [3.73, 2.02, 7.1], [1.87, 2.63, 6.98], [3.73, 0.44, 8.19], [1.86, 3.54, 8.67], [3.73, 3.07, 8.83], [1.87, 1.78, 10.0], [0.0, 1.26, 10.07], [1.87, 4.4, 10.51], [1.87, 2.95, 11.88], [0.0, 2.12, 11.88], [1.87, 4.4, 13.23], [0.0, 1.29, 13.7], [1.87, 1.81, 13.74], [3.73, 3.04, 14.99], [1.87, 3.56, 15.03], [3.73, 0.46, 15.5], [3.73, 1.91, 16.86], [1.87, 2.74, 16.86], [3.73, 0.46, 18.22], [1.87, 3.56, 18.69], [3.73, 3.04, 18.73], [1.87, 1.81, 19.97], [0.0, 1.29, 20.02], [1.87, 4.4, 20.48], [1.87, 2.93, 21.82], [0.0, 2.12, 21.84], [1.87, 4.42, 23.18], [0.0, 1.38, 23.78], [1.87, 1.83, 23.7], [0.0, 3.1, 24.93], [1.87, 3.62, 24.84], [3.73, 0.45, 25.42], [1.87, 6.88, 7.1], [0.0, 7.48, 6.98], [1.86, 5.29, 8.19], [3.73, 8.39, 8.67], [1.86, 7.93, 8.83], [3.73, 6.63, 10.0], [1.87, 6.12, 10.07], [0.0, 9.25, 10.51], [3.73, 7.8, 11.88], [1.87, 6.97, 11.88], [3.73, 9.25, 13.23], [1.87, 6.15, 13.7], [3.73, 6.66, 13.74], [1.87, 7.9, 14.99], [3.73, 8.41, 15.03], [1.87, 5.31, 15.5], [1.87, 6.76, 16.86], [3.73, 7.59, 16.86], [1.87, 5.31, 18.22], [3.73, 8.41, 18.69], [1.87, 7.9, 18.73], [3.73, 6.66, 19.97], [1.87, 6.15, 20.02], [3.73, 9.25, 20.48], [0.0, 7.78, 21.82], [1.87, 6.96, 21.85], [0.0, 9.26, 23.18], [1.87, 6.21, 23.79], [0.0, 6.66, 23.71], [1.87, 7.94, 24.95], [0.0, 8.46, 24.84], [1.87, 5.29, 25.46], [0.02, 17.29, 49.02], [0.02, 15.13, 47.53], [1.89, 16.21, 46.04], [0.03, 15.13, 43.05], [1.89, 16.21, 41.56], [0.03, 17.29, 40.06], [1.89, 16.21, 37.09], [0.03, 17.29, 35.59], [0.03, 15.13, 34.1], [0.02, 17.32, 31.33], [1.89, 18.42, 29.92], [1.89, 16.32, 28.31], [1.89, 14.05, 49.02], [1.89, 11.89, 47.53], [0.03, 12.97, 46.04], [1.89, 11.9, 43.05], [0.03, 12.98, 41.56], [1.9, 14.05, 40.06], [0.03, 12.98, 37.09], [1.89, 14.05, 35.59], [1.9, 11.9, 34.1], [1.89, 14.09, 31.19], [0.03, 15.2, 29.73], [0.02, 13.09, 28.19], [0.02, 10.82, 49.02], [0.02, 8.66, 47.53], [1.89, 9.74, 46.04], [0.03, 8.66, 43.05], [1.89, 9.74, 41.56], [0.03, 10.82, 40.06], [1.89, 9.74, 37.09], [0.03, 10.82, 35.59], [0.03, 8.66, 34.1], [0.02, 10.82, 31.11], [1.89, 11.98, 29.69], [1.88, 9.95, 28.06], [1.89, 7.58, 49.02], [1.89, 5.42, 47.53], [0.03, 6.5, 46.04], [1.89, 5.43, 43.05], [0.03, 6.51, 41.56], [1.9, 7.58, 40.06], [0.03, 6.51, 37.09], [1.89, 7.58, 35.59], [1.9, 5.43, 34.1], [1.88, 7.46, 30.65], [0.01, 8.79, 29.47], [0.01, 6.89, 27.5], [0.02, 4.35, 49.02], [0.02, 2.19, 47.53], [1.89, 3.27, 46.04], [0.03, 2.19, 43.05], [1.89, 3.27, 41.56], [0.03, 4.35, 40.06], [1.89, 3.27, 37.09], [0.03, 4.35, 35.59], [0.03, 2.19, 34.1], [0.02, 4.58, 30.32], [1.88, 5.53, 28.68], [1.88, 3.09, 27.66], [1.89, 1.11, 49.02], [1.89, 18.36, 47.53], [0.03, 0.03, 46.04], [1.89, 18.37, 43.05], [0.03, 0.04, 41.56], [1.9, 1.11, 40.06], [0.03, 0.04, 37.09], [1.89, 1.11, 35.59], [1.9, 18.37, 34.1], [1.89, 1.38, 31.03], [0.02, 2.22, 29.38], [0.03, 19.32, 28.31]], "relaxed_positions_A": [[3.73, 11.73, 7.1], [1.87, 12.33, 6.98], [3.73, 10.14, 8.19], [1.86, 13.24, 8.67], [3.73, 12.78, 8.83], [1.87, 11.48, 10.0], [0.0, 10.97, 10.07], [1.87, 14.1, 10.51], [1.87, 12.65, 11.88], [0.0, 11.82, 11.88], [1.87, 14.1, 13.23], [0.0, 11.0, 13.7], [1.87, 11.51, 13.74], [3.73, 12.75, 14.99], [1.87, 13.26, 15.03], [3.73, 10.16, 15.5], [3.73, 11.61, 16.86], [1.87, 12.44, 16.86], [3.73, 10.16, 18.22], [1.87, 13.26, 18.69], [3.73, 12.75, 18.73], [1.87, 11.51, 19.97], [0.0, 11.0, 20.02], [1.87, 14.1, 20.48], [1.87, 12.62, 21.81], [0.0, 11.81, 21.85], [1.87, 14.13, 23.15], [0.0, 11.06, 23.78], [1.87, 11.51, 23.7], [3.73, 12.79, 24.92], [1.87, 13.33, 24.79], [0.0, 10.13, 25.45], [1.87, 16.58, 7.1], [0.0, 17.18, 6.98], [1.86, 14.99, 8.19], [3.73, 18.1, 8.67], [1.86, 17.63, 8.83], [3.73, 16.34, 10.0], [1.87, 15.82, 10.07], [0.0, 18.96, 10.51], [3.73, 17.5, 11.88], [1.87, 16.67, 11.88], [3.73, 18.95, 13.23], [1.87, 15.85, 13.7], [3.73, 16.37, 13.74], [1.87, 17.6, 14.99], [3.73, 18.12, 15.03], [1.87, 15.01, 15.5], [1.87, 16.46, 16.86], [3.73, 17.29, 16.86], [1.87, 15.01, 18.22], [3.73, 18.12, 18.69], [1.87, 17.6, 18.73], [3.73, 16.37, 19.97], [1.87, 15.85, 20.02], [3.73, 18.95, 20.48], [-0.0, 17.47, 21.8], [1.87, 16.66, 21.86], [0.0, 18.99, 23.14], [1.87, 15.93, 23.8], [-0.0, 16.38, 23.71], [1.87, 17.66, 24.95], [3.73, 18.21, 24.78], [1.87, 14.98, 25.45], [3.73, 2.02, 7.1], [1.87, 2.63, 6.98], [3.73, 0.44, 8.19], [1.86, 3.54, 8.67], [3.73, 3.07, 8.83], [1.87, 1.78, 10.0], [0.0, 1.26, 10.07], [1.87, 4.4, 10.51], [1.87, 2.95, 11.88], [0.0, 2.12, 11.88], [1.87, 4.4, 13.23], [0.0, 1.29, 13.7], [1.87, 1.81, 13.74], [3.73, 3.04, 14.99], [1.87, 3.56, 15.03], [3.73, 0.46, 15.5], [3.73, 1.91, 16.86], [1.87, 2.74, 16.86], [3.73, 0.46, 18.22], [1.87, 3.56, 18.69], [3.73, 3.04, 18.73], [1.87, 1.81, 19.97], [0.0, 1.29, 20.02], [1.87, 4.4, 20.48], [1.87, 2.93, 21.81], [0.0, 2.11, 21.85], [1.87, 4.43, 23.17], [0.0, 1.38, 23.77], [1.87, 1.82, 23.7], [0.0, 3.1, 24.92], [1.87, 3.63, 24.82], [3.73, 0.45, 25.42], [1.87, 6.88, 7.1], [0.0, 7.48, 6.98], [1.86, 5.29, 8.19], [3.73, 8.39, 8.67], [1.86, 7.93, 8.83], [3.73, 6.63, 10.0], [1.87, 6.12, 10.07], [0.0, 9.25, 10.51], [3.73, 7.8, 11.88], [1.87, 6.97, 11.88], [3.73, 9.25, 13.23], [1.87, 6.15, 13.7], [3.73, 6.66, 13.74], [1.87, 7.9, 14.99], [3.73, 8.41, 15.03], [1.87, 5.31, 15.5], [1.87, 6.76, 16.86], [3.73, 7.59, 16.86], [1.87, 5.31, 18.22], [3.73, 8.41, 18.69], [1.87, 7.9, 18.73], [3.73, 6.66, 19.97], [1.87, 6.15, 20.02], [3.73, 9.25, 20.48], [0.0, 7.77, 21.81], [1.87, 6.96, 21.85], [0.0, 9.27, 23.16], [1.87, 6.22, 23.78], [0.0, 6.66, 23.71], [1.87, 7.94, 24.93], [0.0, 8.48, 24.81], [1.87, 5.29, 25.46], [0.02, 17.33, 49.01], [0.02, 15.18, 47.51], [1.89, 16.25, 46.02], [0.02, 15.18, 43.04], [1.89, 16.26, 41.54], [0.02, 17.34, 40.05], [1.89, 16.26, 37.07], [0.02, 17.34, 35.58], [0.02, 15.18, 34.08], [0.02, 17.33, 31.33], [1.89, 18.43, 29.9], [1.89, 16.33, 28.3], [1.88, 14.1, 49.01], [1.88, 11.94, 47.51], [0.02, 13.02, 46.02], [1.89, 11.94, 43.04], [0.02, 13.02, 41.54], [1.89, 14.1, 40.05], [0.02, 13.02, 37.07], [1.89, 14.1, 35.58], [1.89, 11.94, 34.08], [1.89, 14.1, 31.19], [0.02, 15.21, 29.72], [0.02, 13.1, 28.19], [0.02, 10.86, 49.01], [0.02, 8.71, 47.51], [1.89, 9.78, 46.02], [0.02, 8.71, 43.04], [1.89, 9.79, 41.54], [0.02, 10.86, 40.05], [1.89, 9.79, 37.07], [0.02, 10.87, 35.58], [0.02, 8.71, 34.08], [0.02, 10.82, 31.11], [1.88, 11.98, 29.68], [1.88, 9.97, 28.04], [1.88, 7.63, 49.01], [1.88, 5.47, 47.51], [0.02, 6.55, 46.02], [1.89, 5.47, 43.04], [0.02, 6.55, 41.54], [1.89, 7.63, 40.05], [0.02, 6.55, 37.07], [1.89, 7.63, 35.58], [1.89, 5.47, 34.08], [1.88, 7.47, 30.63], [0.01, 8.79, 29.43], [0.01, 6.89, 27.49], [0.02, 4.39, 49.01], [0.02, 2.24, 47.51], [1.89, 3.31, 46.02], [0.02, 2.24, 43.04], [1.89, 3.32, 41.54], [0.02, 4.39, 40.05], [1.89, 3.32, 37.07], [0.02, 4.4, 35.58], [0.02, 2.24, 34.08], [0.01, 4.6, 30.31], [1.88, 5.53, 28.65], [1.88, 3.08, 27.67], [1.88, 1.16, 49.01], [1.88, 18.41, 47.51], [0.02, 0.08, 46.02], [1.89, 18.41, 43.04], [0.02, 0.08, 41.54], [1.89, 1.16, 40.05], [0.02, 0.08, 37.07], [1.89, 1.16, 35.58], [1.89, 18.41, 34.08], [1.88, 1.39, 31.04], [0.02, 2.23, 29.39], [0.02, 19.33, 28.31]], "largest_force_eV_per_A": 0.035}, "run_times": ["structure search with the learned potential PET-MAD and D3 (200 atoms): 308 s on 16 vCPUs (AMD EPYC).", "r²SCAN+rVV10 potentials and edges of a bulk crystal in our DFT code, 2 runs (3 to 16 atoms): 5 to 15 s each on 16 vCPUs (AMD EPYC, Intel Xeon).", "HSE06 band edges of a bulk crystal in our DFT code, 2 runs (3 to 16 atoms): 5 to 21 s each on 16 vCPUs (AMD EPYC, Intel Xeon).", "r²SCAN+rVV10 relaxation of a slab in our DFT code, 5 runs (72 to 200 atoms): 92 to 1,357 s each on 16 vCPUs (AMD EPYC, Intel Xeon).", "r²SCAN+rVV10 single point of a slab in our DFT code, 5 runs (72 to 200 atoms): 60 to 462 s each on 16 vCPUs (AMD EPYC, Intel Xeon)."]}